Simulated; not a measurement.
{"series": "Adsorption of AlEt3 on β-Si₃N₄(0001)", "what_changes": "how the surface is ended", "about": "These values are gathered from the members' own records, and the series may have further members that aren't given here. A pair of members is compared in the methods that have both. The methods disagree on it if two put it in opposite orders, each by more than any stated margin, and it's otherwise too close to tell if one is within that margin. Signs are counted likewise. A percentage is null where the mean size is within the margin. Agreement between methods doesn't show that they're right.", "quantities": [{"quantity": "adsorption energy, in eV", "methods_and_checks": ["Plane-wave PAW DFT, with one adsorbate in a periodic slab's cell. A learned potential proposed the poses, r²SCAN+rVV10 relaxed the best, and the other functionals took its lowest structure, which they relaxed again on metals and left as it was elsewhere, so another form may be lower in them. Each value is for the lowest structure found in which the adsorbate stays whole, counted from the clean slab and the free adsorbate, and is negative for binding. A member that reacted in every start, or in effect in its lowest structure, is missing. Reactions weren't searched for and no barrier was calculated, so a member with no remark on a lower product may be only metastable too. Members can also differ in their cell, as each one's coverage shows, and unlike surfaces in their slab's thickness and in how fully they're ended."], "members": [{"member": "bare β-Si₃N₄(0001)", "note": "0.7 per nm²; Al bonded to the surface's N at 1.86 Å; counted from a metastable form of the clean slab; counted from the monomer, though its vapour can be largely dimers; the search also met a lower product of a reaction, at -8.29 eV in r²SCAN+rVV10; its class is unchecked against measurements", "r²SCAN+rVV10": -4.34, "rev-vdW-DF2": -3.87, "RPBE-D3": -3.62, "HSE06-D3": -4.56, "ωB97M-V": -4.32}, {"member": "β-Si₃N₄(0001) with 6.0 F and 6.0 NH per nm²", "note": "0.7 per nm²; Al bonded to the surface's F at 2.12 Å; counted from the monomer, though its vapour can be largely dimers; the search also met a lower product of a reaction, at -1.29 eV in r²SCAN+rVV10; its class is unchecked against measurements", "r²SCAN+rVV10": -0.9, "rev-vdW-DF2": -0.71, "RPBE-D3": -0.7, "HSE06-D3": -0.91, "ωB97M-V": -0.95}, {"member": "β-Si₃N₄(0001) with 6.0 NH₂ and 6.0 NH per nm²", "note": "0.7 per nm²; Al bonded to the surface's N at 2.02 Å; counted from the monomer, though its vapour can be largely dimers; its class is unchecked against measurements", "r²SCAN+rVV10": -1.62, "rev-vdW-DF2": -1.42, "RPBE-D3": -1.51, "HSE06-D3": -1.72, "ωB97M-V": -1.63}, {"member": "β-Si₃N₄(0001) with 6.0 OH and 6.0 NH per nm²", "note": "0.7 per nm²; Al bonded to the surface's O at 1.98 Å; counted from a metastable form of the clean slab; counted from the monomer, though its vapour can be largely dimers; its class is unchecked against measurements", "r²SCAN+rVV10": -1.28, "rev-vdW-DF2": -1.06, "RPBE-D3": -1.03, "HSE06-D3": -1.31, "ωB97M-V": -1.32}], "agreement": {"margin": 0.05, "all methods": {"on_each_member's_sign": {"agree": 4, "disagree": 0}, "on_each_pair's_order": {"agree": 6, "disagree": 0}}, "rev-vdW-DF2 against r²SCAN+rVV10": {"on_each_member's_sign": {"agree": 4, "disagree": 0}, "on_each_pair's_order": {"agree": 6, "disagree": 0}, "mean_difference": 0.27, "mean_absolute_difference_as_percent_of_the_mean_size": 13.3, "mean_absolute_difference_in_changes_between_members_as_percent_of_their_mean_size": 8.1}, "RPBE-D3 against r²SCAN+rVV10": {"on_each_member's_sign": {"agree": 4, "disagree": 0}, "on_each_pair's_order": {"agree": 6, "disagree": 0}, "mean_difference": 0.32, "mean_absolute_difference_as_percent_of_the_mean_size": 15.7, "mean_absolute_difference_in_changes_between_members_as_percent_of_their_mean_size": 17.6}, "HSE06-D3 against r²SCAN+rVV10": {"on_each_member's_sign": {"agree": 4, "disagree": 0}, "on_each_pair's_order": {"agree": 6, "disagree": 0}, "mean_difference": -0.09, "mean_absolute_difference_as_percent_of_the_mean_size": 4.4, "mean_absolute_difference_in_changes_between_members_as_percent_of_their_mean_size": 6.6}, "ωB97M-V against r²SCAN+rVV10": {"on_each_member's_sign": {"agree": 4, "disagree": 0}, "on_each_pair's_order": {"agree": 6, "disagree": 0}, "mean_difference": -0.02, "mean_absolute_difference_as_percent_of_the_mean_size": 1.5, "mean_absolute_difference_in_changes_between_members_as_percent_of_their_mean_size": 2.3}}}]}